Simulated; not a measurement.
{"series": "Wet etching of Si(OH)₃–OH by OH⁻", "what_changes": "the number of explicit waters", "about": "These values are gathered from the members' own records, and the series may have further members that aren't given here. A pair of members is compared in the methods that have both. The methods disagree on it if two put it in opposite orders, each by more than any stated margin, and it's otherwise too close to tell if one is within that margin. Signs are counted likewise. A percentage is null where the mean size is within the margin. Agreement between methods doesn't show that they're right.", "quantities": [{"quantity": "the free-energy barrier at 25 °C, in kJ/mol, as the largest rise from the separate reactants, their complex or an intermediate", "methods_and_checks": ["Each cluster is a free molecule, whose name gives the bond that breaks after a dash, or as atoms 1 and 2 of its SMILES, and one step's rate isn't a film's etch rate. The functionals' values are def2-TZVPD single points by PySCF 2.15.1, in SMD water unless another continuum is named, on B3LYP-D4's structures, which a learned potential proposed, and with B3LYP-D4's vibrations. Any CCSD(T) is Psi4 1.11's DLPNO, with MP2's correction to the basis limit and ωB97M-V's solvation. The separate reactants are the cluster alone, and the etchant with its waters, each at 1 mol/L but for water, which is pure. Every method's barrier is along the path whose top is the lowest found by ωB97M-V, though it may start from a minimum beside that path, and every method's highest free energy is on that same path, which needn't be the lowest by the other methods. These calculations missed their check against measurements. ωB97M-V's barriers are 13 kJ/mol (17%) off on average for molecules in water, and order 49 of 53 clearly different pairs rightly, but its differences are about as far off as the measured ones are large. Against films' etch rates it's 27 kJ/mol (30%) off for Si, Ge and their compounds, and 44 (54%) too low for metals' oxides. It orders only 24 of 35 clear pairs of films rightly, and wrongly makes nitride faster than silica in dilute HF, and Ge slower than Si in H₂O₂.", {"for": ["no further water molecules", "1 further water molecule"], "about": "The continuum alone hydrates a small ion too weakly, so with few waters the separate reactants lie too high, by tens of kJ/mol where there are none, and the levels above them are too low. The barrier can still be much higher, with so little water to carry a proton or hydrate the group that leaves."}, "Water's own path also runs in such a bath, so a barrier above water's doesn't mean that this etchant slows the step."], "members": [{"member": "no further water molecules", "note": "Associative.", "ωB97M-V": 54.9, "PBE0-D3(BJ)": 60.6, "r²SCAN-D4": 57.7, "LC-ωPBE-D3(BJ)": 59.4, "CCSD(T)": 58.5, "ωB97M-V in C-PCM": 51.3}, {"member": "1 further water molecule", "note": "Associative.", "ωB97M-V": 47.9, "PBE0-D3(BJ)": 53.0, "r²SCAN-D4": 49.1, "LC-ωPBE-D3(BJ)": 50.3, "CCSD(T)": 51.3, "ωB97M-V in C-PCM": 42.4}, {"member": "2 further water molecules", "note": "Associative.", "ωB97M-V": 45.8, "PBE0-D3(BJ)": 50.8, "r²SCAN-D4": 48.0, "CCSD(T)": 48.2, "ωB97M-V in C-PCM": 44.0}, {"member": "3 further water molecules", "note": "Associative.", "ωB97M-V": 49.4, "PBE0-D3(BJ)": 54.1, "r²SCAN-D4": 51.3, "LC-ωPBE-D3(BJ)": 49.8, "CCSD(T)": 51.5, "ωB97M-V in C-PCM": 48.3}, {"member": "4 further water molecules", "note": "Associative.", "ωB97M-V": 49.4, "PBE0-D3(BJ)": 54.1, "r²SCAN-D4": 50.8, "LC-ωPBE-D3(BJ)": 52.3, "CCSD(T)": 50.8, "ωB97M-V in C-PCM": 49.5}, {"member": "6 further water molecules", "note": "Associative.", "ωB97M-V": 56.2, "PBE0-D3(BJ)": 62.3, "r²SCAN-D4": 58.5, "LC-ωPBE-D3(BJ)": 59.4, "ωB97M-V in C-PCM": 53.9}]}, {"quantity": "the path's highest free energy above the separate reactants at 25 °C, in kJ/mol", "methods_and_checks": ["Each cluster is a free molecule, whose name gives the bond that breaks after a dash, or as atoms 1 and 2 of its SMILES, and one step's rate isn't a film's etch rate. The functionals' values are def2-TZVPD single points by PySCF 2.15.1, in SMD water unless another continuum is named, on B3LYP-D4's structures, which a learned potential proposed, and with B3LYP-D4's vibrations. Any CCSD(T) is Psi4 1.11's DLPNO, with MP2's correction to the basis limit and ωB97M-V's solvation. The separate reactants are the cluster alone, and the etchant with its waters, each at 1 mol/L but for water, which is pure. Every method's barrier is along the path whose top is the lowest found by ωB97M-V, though it may start from a minimum beside that path, and every method's highest free energy is on that same path, which needn't be the lowest by the other methods. These calculations missed their check against measurements. ωB97M-V's barriers are 13 kJ/mol (17%) off on average for molecules in water, and order 49 of 53 clearly different pairs rightly, but its differences are about as far off as the measured ones are large. Against films' etch rates it's 27 kJ/mol (30%) off for Si, Ge and their compounds, and 44 (54%) too low for metals' oxides. It orders only 24 of 35 clear pairs of films rightly, and wrongly makes nitride faster than silica in dilute HF, and Ge slower than Si in H₂O₂.", {"for": ["no further water molecules", "1 further water molecule"], "about": "The continuum alone hydrates a small ion too weakly, so with few waters the separate reactants lie too high, by tens of kJ/mol where there are none, and the levels above them are too low. The barrier can still be much higher, with so little water to carry a proton or hydrate the group that leaves."}, "Water's own path also runs in such a bath, so a barrier above water's doesn't mean that this etchant slows the step."], "members": [{"member": "no further water molecules", "ωB97M-V": 2.8, "PBE0-D3(BJ)": 4.9, "r²SCAN-D4": -0.6, "LC-ωPBE-D3(BJ)": 8.9, "CCSD(T)": 5.3, "ωB97M-V in C-PCM": -19.3}, {"member": "1 further water molecule", "ωB97M-V": 20.6, "PBE0-D3(BJ)": 23.3, "r²SCAN-D4": 17.4, "LC-ωPBE-D3(BJ)": 26.9, "CCSD(T)": 22.6, "ωB97M-V in C-PCM": 4.4}, {"member": "2 further water molecules", "ωB97M-V": 27.9, "PBE0-D3(BJ)": 32.7, "r²SCAN-D4": 26.1, "LC-ωPBE-D3(BJ)": 34.4, "CCSD(T)": 30.2, "ωB97M-V in C-PCM": 19.5}, {"member": "3 further water molecules", "ωB97M-V": 40.3, "PBE0-D3(BJ)": 45.2, "LC-ωPBE-D3(BJ)": 48.3, "CCSD(T)": 43.3, "ωB97M-V in C-PCM": 36.1}, {"member": "4 further water molecules", "ωB97M-V": 44.9, "PBE0-D3(BJ)": 45.7, "r²SCAN-D4": 40.3, "LC-ωPBE-D3(BJ)": 52.3, "CCSD(T)": 50.1, "ωB97M-V in C-PCM": 37.9}, {"member": "6 further water molecules", "PBE0-D3(BJ)": 46.3, "r²SCAN-D4": 40.1, "LC-ωPBE-D3(BJ)": 53.9, "ωB97M-V in C-PCM": 36.4}]}]}